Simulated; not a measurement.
{"series": "Adsorption of ammonia and the primary amines, RNH2, on bare α-MoO₃(010)", "what_changes": "the group R", "about": "These values are gathered from the members' own records, and the series may have further members that aren't given here. A pair of members is compared in the methods that have both. The methods disagree on it if two put it in opposite orders, each by more than any stated margin, and it's otherwise too close to tell if one is within that margin. Signs are counted likewise. A percentage is null where the mean size is within the margin. Agreement between methods doesn't show that they're right.", "quantities": [{"quantity": "adsorption energy, in eV", "methods_and_checks": ["Plane-wave PAW DFT, with one adsorbate in a periodic slab's cell. A learned potential proposed the poses, r²SCAN+rVV10 relaxed the best, and the other functionals took its lowest structure, which they relaxed again on metals and left as it was elsewhere, so another form may be lower in them. Each value is for the lowest structure found in which the adsorbate stays whole, counted from the clean slab and the free adsorbate, and is negative for binding. A member that reacted in every start, or in effect in its lowest structure, is missing. Reactions weren't searched for and no barrier was calculated, so a member with no remark on a lower product may be only metastable too. Members can also differ in their cell, as each one's coverage shows, and unlike surfaces in their slab's thickness and in how fully they're ended."], "members": [{"member": "NH3", "note": "0.8 per nm²; no bond to the surface", "r²SCAN+rVV10": -0.38, "rev-vdW-DF2": -0.28, "RPBE-D3": -0.28, "HSE06-D3": -0.31, "ωB97M-V": -0.37}, {"member": "BuNH2", "note": "0.8 per nm²; N bonded to the surface's Mo at 2.29 Å, hydrogen-bonded", "r²SCAN+rVV10": -0.65, "rev-vdW-DF2": -0.53, "RPBE-D3": -0.48, "HSE06-D3": -0.5, "ωB97M-V": -0.47}, {"member": "aniline", "note": "0.8 per nm²; hydrogen-bonded; its own record has a doubt", "r²SCAN+rVV10": -0.76, "rev-vdW-DF2": -0.76, "RPBE-D3": -0.71, "HSE06-D3": -0.5}], "agreement": {"margin": 0.05, "all methods": {"on_each_member's_sign": {"agree": 3, "disagree": 0}, "on_each_pair's_order": {"agree": 2, "disagree": 0, "too_close_to_tell": 1}}, "rev-vdW-DF2 against r²SCAN+rVV10": {"on_each_member's_sign": {"agree": 3, "disagree": 0}, "on_each_pair's_order": {"agree": 3, "disagree": 0}, "mean_difference": 0.0733, "mean_absolute_difference_as_percent_of_the_mean_size": 12.3, "mean_absolute_difference_in_changes_between_members_as_percent_of_their_mean_size": 31.6}, "RPBE-D3 against r²SCAN+rVV10": {"on_each_member's_sign": {"agree": 3, "disagree": 0}, "on_each_pair's_order": {"agree": 3, "disagree": 0}, "mean_difference": 0.107, "mean_absolute_difference_as_percent_of_the_mean_size": 17.9, "mean_absolute_difference_in_changes_between_members_as_percent_of_their_mean_size": 31.6}, "HSE06-D3 against r²SCAN+rVV10": {"on_each_member's_sign": {"agree": 3, "disagree": 0}, "on_each_pair's_order": {"agree": 2, "disagree": 0, "too_close_to_tell": 1}, "mean_difference": 0.16, "mean_absolute_difference_as_percent_of_the_mean_size": 26.8, "mean_absolute_difference_in_changes_between_members_as_percent_of_their_mean_size": 50.0}, "ωB97M-V against r²SCAN+rVV10": {"on_each_member's_sign": {"agree": 2, "disagree": 0}, "on_each_pair's_order": {"agree": 1, "disagree": 0}, "mean_difference": 0.095, "mean_absolute_difference_as_percent_of_the_mean_size": 18.4, "mean_absolute_difference_in_changes_between_members_as_percent_of_their_mean_size": 63.0}}}]}